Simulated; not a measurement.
{"step": "SiI2OH* → SiI2* + OH*", "face": "CsCl-type RuSi(110)", "method": "r²SCAN+rVV10 single points in two plane-wave PAW programs, our DFT code and VASP 6.6.1 (at 600 eV, mostly on its GW or hard potentials, with real-space projectors and from a rough start in RPBE), on a saddle and the minima on its two sides, as rev-vdW-DF2 made them from a learned potential's path. They share the slab of 64 atoms, the k-mesh and the smearing. Both values are without spin, so that they can be compared. rev-vdW-DF2 found no moment at the saddle, though r²SCAN may have a lower, magnetic state. The minima needn't be the lowest states of the reactants and products, and a star marks what is adsorbed. This tests the programs, and says nothing of the functional's own error.", "bonded": {"before": "Si to 1 Ru; I to 1 Ru", "top": "O to 1 Si; Si to 1 Ru; I to 1 Ru", "after": "O to 1 Si; Si to 1 Ru and 1 Si; I to 1 Ru"}, "top_above_the_minimum_before_it_eV": {"our DFT code": 1.203, "VASP": 1.197, "difference": "0.006 eV, 0.5% of their mean size"}, "top_above_the_minimum_after_it_eV": {"our DFT code": 0.145, "VASP": 0.146, "difference": "0.001 eV, 0.7% of their mean size"}, "run_times": ["r²SCAN+rVV10 single point on a slab in our DFT code, with a search for lower electronic states, 3 runs (69 atoms): 99 to 532 s each on 16 vCPUs (AMD EPYC, Intel Xeon)."]}